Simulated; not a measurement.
{"material": "C2/c LuNbO₄(010) on P-3m1 La₂O₃(01-11)", "family": "junctions of semiconductors and insulators", "design": {"substrate": "La2O3", "film": "LuNbO4", "fit": 1}, "method": "One abrupt interface between two stoichiometric slabs in vacuum, at 0 K, with the film strained to the substrate. Indices are on the axes of each space group's standard setting. Each crystal was relaxed beforehand in r²SCAN+rVV10 in VASP. The learned potential PET-MAD ranked its faces and endings, and with D3 chose the arrangement, and but for magnetic metals and some other magnets set the film's thinning and inner displacements and each slab's far face, which DFT holds as they are. r²SCAN+rVV10 in our DFT code (PAW, 480 eV, dipole correction) relaxed up to 6 Å on each side of the interface, and the same atoms of each slab alone, for up to three pairs of endings. The values are those of the pair with the highest work of separation less the cost of its two cuts, which is the potential's less what the bare slabs gain in DFT. Band edges are those of the unstrained bulk crystals in HSE06, plus any spin–orbit shift from r²SCAN in VASP, lined up by the atoms' potentials in each slab's middle, and followed to the interface along any field there.", "check_against_measurements": {"summary": "The valence offsets were compared with published measurements on 103 pairs, whatever face was measured, and the conduction offsets on 40, many of them derived from measured gaps. They were 0.91 and 0.93 eV off (root mean square). Half of the valence offsets were within 0.38 eV, but 19 missed by over 1 eV, and the worst by 3.9 eV. Sorted afterwards, those with a face that is said to be made neutral by a partly filled plane, or with a warning of a field, did no better than predicting no change, and those with a gap of over 6 eV were about 1.2 eV off. The work and the dipole are unchecked. About a fifth of the library was added after this comparison: most of its magnets, ordered alloys and semimetals, every crystal of over 24 atoms, and those with Pr, Nd or a noble gas.", "properties": {"valence offset": {"bar": "missed, with a mean error in a change of 0.92 eV, against a bar of 0.35 and 1.76 for predicting no change", "least_change_taken_as_resolved": "0.95 eV"}, "conduction offset": {"bar": "missed, with a mean error in a change of 0.70 eV, against a bar of 0.35 and 1.42 for predicting no change", "least_change_taken_as_resolved": "0.95 eV"}}}, "known_limit": "Where our DFT code holds a lanthanide's 4f shell in the core, it uses pslibrary's PAW files with an added f projector. That projector was set by agreement with VASP, so a repeat in VASP isn't wholly independent.", "warnings": ["The 4f electrons of Lu are held in the core, as for a trivalent atom, by pslibrary's PAW files with an added f projector that was set by agreement with VASP.", "Nothing tests how far the two crystals would react in time, or whether this interface could be grown. Other faces, endings or oxygen contents can give very different values."], "caution": "Some of these results are doubtful; see the notes after them.", "substrate": {"formula": "La2O3", "space_group": "P-3m1", "lattice_lengths_A": [3.924, 3.924, 6.077], "face": "(01-11)", "cells_in_the_ending": 1, "outer_planes_before_relaxing": "O, LaO at 0.8 Å, La at 1.2 Å, O at 1.9 Å", "on_the_relaxed_bare_face": "each element's outermost atom lies at a depth of 0.0 Å for O and 0.6 Å for La", "hse06_gap_eV": 5.27, "r2scan_rvv10_gap_without_spin_orbit_coupling_eV": 4.18, "spin_orbit_coupling_included": true, "bare_ionisation_energy_eV": 5.92, "bare_electron_affinity_eV": 0.65}, "film": {"formula": "LuNbO4", "space_group": "C2/c", "lattice_lengths_A": [6.954, 10.71, 5.019], "face": "(010)", "cells_in_the_ending": 1, "outer_planes_before_relaxing": "O₂, LuNb at 1.0 Å, O₂ at 1.9 Å, O₂ at 2.6 Å", "on_the_relaxed_bare_face": "each element's outermost atom lies at a depth of 0.0 Å for O, 1.0 Å for Nb and 1.0 Å for Lu", "note": "The lattice lengths are the unstrained crystal's, and the bare levels the strained film's.", "hse06_gap_eV": 5.2, "r2scan_rvv10_gap_without_spin_orbit_coupling_eV": 4.1, "spin_orbit_coupling_included": true, "bare_ionisation_energy_eV": 8.66, "bare_electron_affinity_eV": 3.45}, "fit": "3 cells of LuNbO₄(010) on 3 of La₂O₃(01-11), with [100] along [1-213], in 82.0 Å² and 249 atoms; the film is strained by +4.1% and +1.5% in the plane and −1.4% along its normal", "values": {"valence_offset_eV": -1.15, "conduction_offset_eV": -1.22, "work_of_separation_J_per_m2": 1.23, "shortest_distance_across_A": 1.99, "interface_dipole_eV": 1.59, "alignment": "staggered (type II), with the lower conduction edge in LuNbO₄ and the higher valence edge in La₂O₃"}, "standard_errors": {}, "definitions": {"valence_offset_eV": "The film's valence edge less the substrate's.", "conduction_offset_eV": "The film's conduction edge less the substrate's.", "work_of_separation_J_per_m2": "The energy to part the interface into two relaxed slabs, with the film still strained.", "shortest_distance_across_A": "The shortest distance between an atom of the substrate and one of the film.", "interface_dipole_eV": "How far joining raises the film's levels against the substrate's, from where a common vacuum level puts them."}, "search": ["the learned potential PET-MAD, with D3's dispersion, relaxed 32 placings, and has a work of separation of 1.25 J/m² for this one", "La₂O₃ ends, before relaxing and in one cell of its face, in O, LaO at 0.8 Å, La at 1.2 Å, O at 1.9 Å", "LuNbO₄ ends, before relaxing and in one cell of its face, in O₂, LuNb at 1.0 Å, O₂ at 1.9 Å, O₂ at 2.6 Å"], "other_endings": [], "bonding": "shortest distance across 1.99 Å (Nb–O, the film's atom first); contacts within 1.17 times their covalent radii and 0.7 Å of both atoms' shortest: Nb–O 1.2 per nm² at 1.99 Å, Lu–O 2.4 per nm² at 2.08–2.13 Å, O–La 8.5 per nm² at 2.39–2.91 Å", "structure": {"cell_A": [[-1.962, 6.963, 0.0], [-11.772, 0.0, 0.0], [0.0, 0.0, 56.0]], "symbols": "O La O La O O La O La O O La O La O O La O La O O La O La O O La O La O O La O La O O La O La O O La O La O O La O La O O La O La O O La O La O O La O La O O La O La O O La O La O O La O La O O La O La O O La O La O O La O La O O La O La O O La O La O O O Lu Nb O O O O Nb Lu O O O O Lu Nb O O O O Nb Lu O O O O Lu Nb O O O O Nb Lu O O O O Lu Nb O O O O Nb Lu O O O O Lu Nb O O O O Nb Lu O O O O Lu Nb O O O O Nb Lu O O O O Lu Nb O O O O Nb Lu O O O O Lu Nb O O O O Nb Lu O O O O Lu Nb O O O O Nb Lu O O O O Lu Nb O O O O Nb Lu O O O O Lu Nb O O O O Nb Lu O O O O Lu Nb O O O O Nb Lu O O", "substrate_atoms": 105, "positions_from_the_learned_potential_A": [[-5.89, 5.97, 7.3], [-3.93, 4.84, 7.89], [-5.88, 2.83, 8.31], [-3.93, 1.05, 8.45], [-7.85, 6.9, 9.09], [-3.92, 4.35, 10.16], [-5.89, 3.18, 10.78], [-3.93, 1.31, 10.99], [-3.92, 6.43, 11.37], [-5.88, 5.31, 12.02], [-5.89, 2.65, 13.11], [-3.92, 1.53, 13.78], [-3.92, 6.63, 14.04], [-5.89, 4.78, 14.3], [-3.92, 3.65, 14.97], [-3.92, 0.99, 16.08], [-3.92, 6.83, 16.74], [-5.89, 4.98, 17.0], [-3.92, 3.12, 17.27], [-5.89, 1.99, 17.93], [-3.92, 6.3, 19.04], [-5.89, 5.17, 19.71], [-3.92, 3.32, 19.97], [-5.89, 1.46, 20.23], [-3.92, 0.34, 20.9], [-5.89, 4.66, 22.01], [-3.92, 3.48, 22.65], [-5.96, 1.73, 22.99], [-5.86, 6.74, 23.21], [-3.91, 5.55, 23.9], [-3.92, 2.91, 24.89], [-5.85, 1.72, 25.63], [-7.91, 0.19, 25.58], [-4.25, 4.93, 26.18], [-5.05, 2.96, 27.35], [-1.96, 5.97, 7.3], [-11.78, 4.84, 7.89], [-1.96, 2.83, 8.31], [-11.77, 1.05, 8.45], [-3.92, 6.9, 9.09], [-11.77, 4.35, 10.16], [-1.96, 3.18, 10.78], [-11.77, 1.31, 10.99], [-11.77, 6.43, 11.37], [-1.96, 5.31, 12.02], [-1.96, 2.65, 13.11], [-11.77, 1.53, 13.78], [-11.77, 6.63, 14.04], [-1.96, 4.78, 14.3], [-11.77, 3.65, 14.97], [-11.77, 0.99, 16.08], [-11.77, 6.83, 16.74], [-1.96, 4.98, 17.0], [-11.77, 3.12, 17.27], [-1.96, 1.99, 17.93], [-11.77, 6.3, 19.04], [-1.96, 5.17, 19.71], [-11.77, 3.32, 19.97], [-1.96, 1.46, 20.23], [-11.77, 0.34, 20.9], [-1.97, 4.62, 21.98], [-11.76, 3.52, 22.69], [-1.92, 1.62, 22.96], [-2.03, 6.78, 23.2], [-11.82, 5.64, 23.78], [-11.8, 3.15, 25.05], [-1.93, 1.85, 25.71], [-5.87, 6.84, 25.68], [-11.96, 5.39, 26.06], [-2.04, 3.94, 26.87], [-9.81, 5.97, 7.3], [-7.85, 4.84, 7.89], [-9.81, 2.83, 8.31], [-7.85, 1.05, 8.45], [-11.77, 6.9, 9.09], [-7.85, 4.35, 10.16], [-9.81, 3.18, 10.78], [-7.85, 1.31, 10.99], [-7.85, 6.43, 11.37], [-9.81, 5.31, 12.02], [-9.81, 2.65, 13.11], [-7.85, 1.53, 13.78], [-7.85, 6.63, 14.04], [-9.81, 4.78, 14.3], [-7.85, 3.65, 14.97], [-7.85, 0.99, 16.08], [-7.85, 6.83, 16.74], [-9.81, 4.98, 17.0], [-7.85, 3.12, 17.27], [-9.81, 1.99, 17.93], [-7.85, 6.3, 19.04], [-9.81, 5.17, 19.71], [-7.85, 3.32, 19.97], [-9.81, 1.46, 20.23], [-7.85, 0.34, 20.9], [-9.81, 4.64, 21.99], [-7.85, 3.54, 22.79], [-9.76, 1.79, 23.08], [-9.86, 6.81, 23.18], [-7.89, 5.68, 23.85], [-7.73, 3.22, 25.27], [-9.86, 2.08, 25.77], [-11.62, 0.28, 25.65], [-8.07, 5.4, 26.16], [-9.99, 4.43, 27.01], [-5.27, 6.76, 48.7], [-4.23, 2.77, 48.7], [-4.75, 4.76, 47.71], [-3.77, 1.28, 47.72], [-2.8, 5.31, 46.88], [-2.12, 1.9, 46.88], [-4.44, 3.14, 46.07], [-5.05, 6.39, 46.07], [-6.05, 2.44, 45.29], [-2.46, 3.6, 45.1], [-2.2, 1.47, 44.22], [-2.71, 5.73, 44.22], [-4.01, 3.41, 43.4], [-12.68, 3.79, 43.4], [-3.76, 1.28, 42.48], [-4.75, 4.76, 42.35], [-6.3, 4.04, 41.48], [-3.2, 5.48, 41.49], [-12.68, 4.32, 40.8], [-4.01, 2.88, 40.8], [-2.46, 3.6, 39.94], [-6.05, 2.44, 39.8], [-3.2, 4.95, 38.88], [-6.3, 4.57, 38.88], [-4.99, 6.89, 38.12], [-4.51, 2.63, 38.12], [-4.75, 4.76, 37.2], [-3.76, 1.28, 37.07], [-2.7, 5.2, 36.2], [-2.21, 2.0, 36.21], [-4.5, 3.16, 35.52], [-4.99, 6.36, 35.52], [-6.05, 2.44, 34.66], [-2.46, 3.6, 34.52], [-2.22, 1.47, 33.6], [-2.7, 5.73, 33.6], [-4.04, 3.39, 32.78], [-12.68, 3.81, 32.67], [-12.96, 5.95, 31.97], [-4.74, 4.75, 31.72], [-6.36, 4.1, 30.84], [-3.18, 5.54, 31.04], [-12.72, 4.09, 29.63], [-3.98, 2.99, 30.04], [-2.53, 3.54, 28.79], [-5.96, 2.57, 29.2], [-3.47, 5.24, 28.4], [-6.83, 4.69, 28.22], [-12.46, 4.44, 48.7], [-11.42, 0.45, 48.7], [-11.94, 2.44, 47.71], [-12.92, 5.93, 47.72], [-9.99, 2.99, 46.88], [-11.27, 6.54, 46.88], [-11.64, 0.81, 46.07], [-12.24, 4.06, 46.07], [-1.48, 0.12, 45.29], [-9.65, 1.28, 45.1], [-11.36, 6.11, 44.22], [-9.91, 3.41, 44.22], [-11.2, 1.09, 43.4], [-8.1, 1.47, 43.4], [-12.92, 5.92, 42.48], [-11.94, 2.44, 42.35], [-1.72, 1.72, 41.48], [-10.39, 3.16, 41.49], [-8.1, 2.0, 40.8], [-11.2, 0.56, 40.8], [-9.65, 1.28, 39.94], [-1.47, 0.12, 39.8], [-10.39, 2.63, 38.88], [-1.72, 2.25, 38.88], [-12.18, 4.57, 38.12], [-11.7, 0.31, 38.12], [-11.94, 2.44, 37.2], [-12.92, 5.92, 37.07], [-9.89, 2.88, 36.2], [-11.37, 6.64, 36.21], [-11.7, 0.84, 35.52], [-12.18, 4.04, 35.52], [-1.48, 0.12, 34.66], [-9.65, 1.28, 34.52], [-11.37, 6.11, 33.6], [-9.89, 3.41, 33.6], [-11.22, 1.08, 32.86], [-8.11, 1.48, 32.73], [-8.35, 3.61, 31.9], [-11.95, 2.37, 31.74], [-1.76, 1.67, 31.0], [-10.38, 3.06, 30.87], [-8.03, 1.82, 30.0], [-11.31, 0.55, 30.28], [-9.65, 0.97, 29.4], [-1.52, 0.11, 29.44], [-10.33, 2.22, 28.24], [-2.16, 1.74, 28.17], [-7.88, 2.12, 48.7], [-8.8, 5.09, 48.7], [-7.37, 0.12, 47.71], [-8.35, 3.6, 47.72], [-5.42, 0.67, 46.88], [-6.7, 4.22, 46.88], [-9.02, 5.46, 46.07], [-7.67, 1.74, 46.07], [-10.63, 4.76, 45.29], [-7.03, 5.92, 45.1], [-6.78, 3.79, 44.22], [-5.33, 1.09, 44.22], [-8.58, 5.73, 43.4], [-5.49, 6.11, 43.4], [-8.34, 3.6, 42.48], [-7.36, 0.12, 42.35], [-10.88, 6.36, 41.48], [-5.81, 0.84, 41.49], [-5.49, 6.64, 40.8], [-8.59, 5.2, 40.8], [-7.03, 5.92, 39.94], [-10.63, 4.76, 39.8], [-5.82, 0.31, 38.88], [-10.87, 6.89, 38.88], [-7.6, 2.25, 38.12], [-9.09, 4.95, 38.12], [-7.36, 0.12, 37.2], [-8.34, 3.6, 37.07], [-5.32, 0.56, 36.2], [-6.79, 4.32, 36.21], [-9.08, 5.48, 35.52], [-7.6, 1.72, 35.52], [-10.63, 4.76, 34.66], [-7.03, 5.92, 34.52], [-6.8, 3.79, 33.6], [-5.31, 1.09, 33.6], [-8.61, 5.73, 32.78], [-5.49, 6.09, 32.78], [-3.76, 1.29, 31.91], [-7.39, 0.1, 31.7], [-10.98, 6.38, 30.92], [-5.78, 0.77, 30.87], [-5.48, 6.63, 30.16], [-8.76, 5.26, 30.18], [-7.15, 6.04, 29.41], [-10.57, 4.47, 29.11], [-5.82, 0.32, 28.19], [-11.33, 6.49, 28.29]], "relaxed_positions_A": [[-5.89, 5.97, 7.3], [-3.93, 4.84, 7.89], [-5.88, 2.83, 8.31], [-3.93, 1.05, 8.45], [-7.85, 6.9, 9.09], [-3.92, 4.35, 10.16], [-5.89, 3.18, 10.78], [-3.93, 1.31, 10.99], [-3.92, 6.43, 11.37], [-5.88, 5.31, 12.02], [-5.89, 2.65, 13.11], [-3.92, 1.53, 13.78], [-3.92, 6.63, 14.04], [-5.89, 4.78, 14.3], [-3.92, 3.65, 14.97], [-3.92, 0.99, 16.08], [-3.92, 6.83, 16.74], [-5.89, 4.98, 17.0], [-3.92, 3.12, 17.27], [-5.89, 1.99, 17.93], [-3.92, 6.3, 19.04], [-5.89, 5.17, 19.71], [-3.92, 3.32, 19.97], [-5.89, 1.46, 20.23], [-3.92, 0.34, 20.9], [-5.89, 4.61, 22.02], [-3.92, 3.45, 22.67], [-5.97, 1.68, 23.03], [-5.86, 6.71, 23.22], [-3.91, 5.52, 23.91], [-3.92, 2.85, 24.92], [-5.85, 1.67, 25.65], [-7.93, 0.13, 25.6], [-4.23, 4.9, 26.2], [-5.07, 2.96, 27.38], [-1.96, 5.97, 7.3], [-11.78, 4.84, 7.89], [-1.96, 2.83, 8.31], [-11.77, 1.05, 8.45], [-3.92, 6.9, 9.09], [-11.77, 4.35, 10.16], [-1.96, 3.18, 10.78], [-11.77, 1.31, 10.99], [-11.77, 6.43, 11.37], [-1.96, 5.31, 12.02], [-1.96, 2.65, 13.11], [-11.77, 1.53, 13.78], [-11.77, 6.63, 14.04], [-1.96, 4.78, 14.3], [-11.77, 3.65, 14.97], [-11.77, 0.99, 16.08], [-11.77, 6.83, 16.74], [-1.96, 4.98, 17.0], [-11.77, 3.12, 17.27], [-1.96, 1.99, 17.93], [-11.77, 6.3, 19.04], [-1.96, 5.17, 19.71], [-11.77, 3.32, 19.97], [-1.96, 1.46, 20.23], [-11.77, 0.34, 20.9], [-1.97, 4.57, 21.99], [-11.77, 3.48, 22.71], [-1.91, 1.58, 23.02], [-2.01, 6.74, 23.21], [-11.81, 5.59, 23.81], [-11.79, 3.08, 25.09], [-1.92, 1.79, 25.74], [-5.86, 6.76, 25.71], [-11.94, 5.33, 26.09], [-2.03, 3.89, 26.92], [-9.81, 5.97, 7.3], [-7.85, 4.84, 7.89], [-9.81, 2.83, 8.31], [-7.85, 1.05, 8.45], [-11.77, 6.9, 9.09], [-7.85, 4.35, 10.16], [-9.81, 3.18, 10.78], [-7.85, 1.31, 10.99], [-7.85, 6.43, 11.37], [-9.81, 5.31, 12.02], [-9.81, 2.65, 13.11], [-7.85, 1.53, 13.78], [-7.85, 6.63, 14.04], [-9.81, 4.78, 14.3], [-7.85, 3.65, 14.97], [-7.85, 0.99, 16.08], [-7.85, 6.83, 16.74], [-9.81, 4.98, 17.0], [-7.85, 3.12, 17.27], [-9.81, 1.99, 17.93], [-7.85, 6.3, 19.04], [-9.81, 5.17, 19.71], [-7.85, 3.32, 19.97], [-9.81, 1.46, 20.23], [-7.85, 0.34, 20.9], [-9.81, 4.58, 22.0], [-7.85, 3.51, 22.79], [-9.77, 1.73, 23.13], [-9.86, 6.77, 23.19], [-7.89, 5.64, 23.88], [-7.75, 3.15, 25.29], [-9.85, 2.01, 25.79], [-11.65, 0.19, 25.69], [-8.07, 5.34, 26.19], [-9.97, 4.39, 27.09], [-5.26, 6.75, 48.67], [-4.22, 2.75, 48.67], [-4.74, 4.75, 47.68], [-3.76, 1.27, 47.7], [-2.79, 5.29, 46.86], [-2.11, 1.88, 46.86], [-4.43, 3.12, 46.05], [-5.04, 6.37, 46.05], [-6.04, 2.42, 45.26], [-2.45, 3.59, 45.08], [-2.19, 1.45, 44.19], [-2.7, 5.72, 44.19], [-4.0, 3.4, 43.38], [-12.67, 3.77, 43.38], [-3.75, 1.27, 42.46], [-4.74, 4.75, 42.32], [-6.29, 4.03, 41.46], [-3.19, 5.47, 41.46], [-12.67, 4.31, 40.77], [-4.0, 2.87, 40.78], [-2.45, 3.59, 39.91], [-6.04, 2.42, 39.78], [-3.19, 4.94, 38.86], [-6.29, 4.56, 38.86], [-4.98, 6.88, 38.1], [-4.5, 2.61, 38.1], [-4.73, 4.75, 37.18], [-3.75, 1.26, 37.04], [-2.69, 5.19, 36.18], [-2.2, 1.99, 36.18], [-4.49, 3.15, 35.49], [-4.98, 6.35, 35.49], [-6.04, 2.43, 34.63], [-2.44, 3.59, 34.5], [-2.21, 1.45, 33.58], [-2.69, 5.72, 33.58], [-4.02, 3.37, 32.81], [-12.67, 3.8, 32.7], [-12.95, 5.93, 31.95], [-4.73, 4.74, 31.76], [-6.34, 4.08, 30.87], [-3.18, 5.51, 31.06], [-12.7, 4.08, 29.67], [-3.99, 2.93, 30.08], [-2.51, 3.51, 28.82], [-5.94, 2.57, 29.23], [-3.45, 5.21, 28.45], [-6.82, 4.67, 28.27], [-12.45, 4.43, 48.67], [-11.41, 0.43, 48.67], [-11.93, 2.43, 47.68], [-12.91, 5.91, 47.7], [-9.98, 2.97, 46.86], [-11.26, 6.52, 46.86], [-11.63, 0.8, 46.05], [-12.23, 4.05, 46.05], [-1.47, 0.1, 45.26], [-9.64, 1.27, 45.08], [-11.35, 6.09, 44.19], [-9.9, 3.4, 44.19], [-11.19, 1.07, 43.38], [-8.09, 1.45, 43.38], [-12.91, 5.91, 42.46], [-11.93, 2.42, 42.32], [-1.71, 1.71, 41.46], [-10.38, 3.15, 41.46], [-8.09, 1.99, 40.77], [-11.19, 0.55, 40.78], [-9.64, 1.26, 39.91], [-1.46, 0.1, 39.78], [-10.38, 2.61, 38.86], [-1.71, 2.23, 38.86], [-12.17, 4.56, 38.1], [-11.69, 0.29, 38.1], [-11.93, 2.43, 37.18], [-12.91, 5.91, 37.04], [-9.88, 2.87, 36.18], [-11.36, 6.63, 36.18], [-11.69, 0.83, 35.49], [-12.17, 4.03, 35.49], [-1.46, 0.1, 34.63], [-9.64, 1.26, 34.5], [-11.36, 6.1, 33.58], [-9.88, 3.4, 33.58], [-11.21, 1.05, 32.88], [-8.1, 1.47, 32.76], [-8.34, 3.58, 31.87], [-11.94, 2.35, 31.76], [-1.74, 1.66, 31.01], [-10.38, 3.05, 30.89], [-8.03, 1.86, 30.04], [-11.3, 0.5, 30.31], [-9.64, 0.96, 29.43], [-1.51, 0.08, 29.48], [-10.36, 2.18, 28.28], [-2.14, 1.7, 28.22], [-7.87, 2.11, 48.67], [-8.79, 5.07, 48.67], [-7.36, 0.11, 47.68], [-8.33, 3.59, 47.7], [-5.4, 0.65, 46.86], [-6.69, 4.2, 46.86], [-9.01, 5.44, 46.05], [-7.66, 1.73, 46.05], [-10.62, 4.75, 45.26], [-7.02, 5.91, 45.08], [-6.77, 3.77, 44.19], [-5.32, 1.07, 44.19], [-8.57, 5.72, 43.38], [-5.48, 6.09, 43.38], [-8.33, 3.59, 42.46], [-7.35, 0.1, 42.32], [-10.87, 6.35, 41.46], [-5.8, 0.83, 41.46], [-5.48, 6.63, 40.77], [-8.58, 5.19, 40.78], [-7.02, 5.91, 39.91], [-10.62, 4.75, 39.78], [-5.8, 0.29, 38.86], [-10.86, 6.88, 38.86], [-7.59, 2.24, 38.1], [-9.07, 4.93, 38.1], [-7.35, 0.1, 37.18], [-8.33, 3.58, 37.04], [-5.31, 0.55, 36.18], [-6.78, 4.31, 36.18], [-9.07, 5.47, 35.49], [-7.59, 1.71, 35.49], [-10.62, 4.75, 34.63], [-7.02, 5.91, 34.5], [-6.79, 3.78, 33.58], [-5.3, 1.07, 33.58], [-8.6, 5.7, 32.81], [-5.48, 6.1, 32.81], [-3.76, 1.29, 31.88], [-7.38, 0.07, 31.74], [-10.96, 6.37, 30.95], [-5.79, 0.76, 30.9], [-5.47, 6.65, 30.19], [-8.75, 5.23, 30.22], [-7.15, 6.05, 29.44], [-10.56, 4.46, 29.15], [-5.82, 0.32, 28.23], [-11.3, 6.48, 28.32]], "largest_force_eV_per_A": 0.011}, "notes_on_the_results": {"warnings": ["In the slab of LuNbO₄, the elements' potentials have shifted from the bulk's by amounts that differ by 0.43 eV, and their mean places its edges.", "The joined cell has rearranged, moving an atom of O in La₂O₃ by 1.4 Å, and another search could end elsewhere."]}, "run_times": ["structure search with the learned potential PET-MAD and D3 (249 atoms): 807 s on 16 vCPUs (AMD EPYC).", "r²SCAN+rVV10 potentials and edges of a bulk crystal in our DFT code (5 atoms): 6 s on 16 vCPUs (AMD EPYC).", "HSE06 band edges of a bulk crystal in our DFT code (5 atoms): 7 s on 16 vCPUs (AMD EPYC).", "r²SCAN+rVV10 potentials and edges of a bulk crystal in our DFT code (12 atoms): 8 s on 16 vCPUs (AMD EPYC).", "HSE06 band edges of a bulk crystal in our DFT code (12 atoms): 42 s on 16 vCPUs (AMD EPYC).", "r²SCAN+rVV10 relaxation of a slab in our DFT code, 4 runs (144 to 249 atoms): 551 to 7,334 s each on 16 vCPUs (Intel Xeon).", "r²SCAN+rVV10 single point of a slab in our DFT code, 2 runs (144 to 249 atoms): 425 to 5,854 s each on 16 vCPUs (Intel Xeon).", "r²SCAN+rVV10 relaxation of a slab in our DFT code (105 atoms): 137 s on 16 vCPUs (Intel Xeon).", "r²SCAN+rVV10 single point of a slab in our DFT code (105 atoms): 37 s on 16 vCPUs (AMD EPYC)."]}